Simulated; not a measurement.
{"formula": "K2CdF4", "space_group": "Pbam", "property": "Bader charges", "method": {"name": "r²SCAN, with Bader's analysis of the density", "program": "our DFT code", "known_error": "In our tests on over 100 crystals, our DFT code's and VASP's mean charges of an element differed by 0.01 e in the median, and by about 0.3 e at most, in perchlorates, where our DFT code's match a calculation with all the electrons."}, "notes": ["A Bader charge is not an oxidation state: in a salt it's usually smaller, and in an alloy it also counts how the atoms share the space.", "Our own script averages the atoms' charges, and gives any maximum of the density on a bond between two like atoms of a non-metal or metalloid to those atoms.", "The remaining notes are on the crystal's structure and ground state.", "The gap of a halide in r²SCAN is typically 25 to 35% too narrow, by our tests."], "values": {"mean_charges_e": {"K": 0.89, "Cd": 1.47, "F": -0.81}, "mean_basin_volumes_Å3": {"K": 18.7, "Cd": 15.1, "F": 16.2}}, "structure": {"cell": {"a": 6.393, "b": 10.528, "c": 3.578}, "sites": [["K", "4g", 0.0674, 0.3196, 0], ["Cd", "2b", 0, 0, 0.5], ["F", "4g", 0.2125, 0.0484, 0], ["F", "4h", 0.1367, 0.8108, 0.5]], "relaxed_in": "r²SCAN", "starting_structure": "a guess, made by putting other elements into another crystal's structure, and relaxing or resizing it with learned potentials"}, "ground_state": {"method": "r²SCAN", "program": "our DFT code", "energy_above_hull_meV_per_atom": 0, "magnetic_order": "none"}, "notes_on_the_results": {"notes": ["The basins leave out 2% of the cell, where the density is under 0.001 electrons per bohr³."]}, "run_times": {"this_property": ["Our DFT code, r²SCAN single point with Bader charges (14 atoms, 162 k-points): 23 s on 4 vCPUs (Intel Xeon)."]}}